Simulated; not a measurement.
{"formula": "Ba5Al2S8", "space_group": "Cmce", "property": "orbital make-up of the electronic states", "method": {"name": "r²SCAN+rVV10, with Löwdin's projections of the states", "program": "our DFT code", "known_error": "In our tests on 61 crystals, our DFT code and VASP agreed within 0.05 eV on a centre and 1 point on a share nine times in ten, but another choice of orbitals often changes a share by 10 to 60% of itself, and typically moves a centre by 0.1 eV, or by 0.3 for an early metal's d and 0.7 for a metal's p."}, "notes": ["Our DFT code projects the states on free atoms' orbitals, made orthogonal by Löwdin's method, and our own script averages over energy, so counts and shares are approximate.", "A shell's centre is the mean energy of the middle 80% of its filled states, over all its element's atoms, and its marks are the means around their 10% and 90% points. Its count includes its share of the bonds, so a formally empty shell has one too.", "Energies are from the valence-band top, and states are counted down to −17 eV. A shell may have gaps between its marks, so its centre is a mean and needn't be a level. Weight in a distant band can pull a mark far out, and the centre too.", "The shares of the highest filled and the lowest empty state are means over any states that are degenerate with them. Those within 0.3 eV can differ, since a flatter band nearby can outweigh that state.", "The rest of the states lies in shells that aren't named, such as most elements' outer s, or in no orbital, as between the atoms. Most metals' empty p shells aren't projected on, so their neighbours' counts and shares take in part of that weight.", "The empty d shell of Ba is projected on for the shares, and not for the counts.", "The d shell of Ba is wide enough to take in part of the neighbours' states, so its weight in the filled states can be too high.", "These states are calculated without spin–orbit coupling, which would split Ba 5p.", "The remaining notes are on the crystal's structure and ground state.", "The gap in r²SCAN+rVV10 is typically 20 to 30% too narrow, by our tests."], "values": {"filled_shells": {"Ba 5p": {"electrons_per_atom": 6.0, "centre_eV": -11.95, "lower_mark_eV": -12.8, "upper_mark_eV": -10.8}, "Al 3p": {"electrons_per_atom": 1.8, "centre_eV": null, "lower_mark_eV": null, "upper_mark_eV": -2.1}, "S 3p": {"electrons_per_atom": 5.2, "centre_eV": -1.52, "lower_mark_eV": -3.3, "upper_mark_eV": -0.4}}, "shares_within_0.3_eV_of_the_valence_band_top_percent": {"S 3p": 90, "Ba 5d": 7, "the rest": 3}, "shares_within_0.3_eV_of_the_conduction_band_bottom_percent": {"Ba 5d": 75, "S 3p": 7, "Al 3p": 5, "the rest": 12}, "shares_of_the_highest_filled_state_percent": {"S 3p": 92, "Ba 5d": 6, "the rest": 2}, "shares_of_the_lowest_empty_state_percent": {"Ba 5d": 73, "S 3p": 7, "Al 3p": 6, "the rest": 13}}, "structure": {"cell": {"a": 22.409, "b": 12.087, "c": 11.847}, "sites": [["Ba", "8e", 0.25, 0.2439, 0.25], ["Ba", "16g", 0.0978, 0.1599, 0.5057], ["Ba", "16g", 0.1018, 0.007, 0.8428], ["Al", "8d", 0.2504, 0, 0], ["Al", "8f", 0, 0.1863, 0.2322], ["S", "8f", 0, 0.0305, 0.346], ["S", "8f", 0, 0.1455, 0.042], ["S", "16g", 0.0914, 0.2461, 0.7578], ["S", "16g", 0.1877, 0.0005, 0.648], ["S", "16g", 0.1891, 0.1474, 0.0042]], "relaxed_in": "r²SCAN+rVV10", "starting_structure": "a guess, made by putting other elements into another crystal's structure, and relaxing or resizing it with learned potentials"}, "ground_state": {"method": "r²SCAN+rVV10", "program": "our DFT code", "energy_above_hull_meV_per_atom": 0, "magnetic_order": "none"}, "notes_on_the_results": {"notes": ["Part of Al 3p lies far down, among the s bands, which pull its lower mark down to −12.6 eV, and can pull its centre too, which comes out at −6.30 eV, so neither is given as a value.", "The highest energy at which Ba 5p holds most of the states is −11.56 eV, with no empty range between that and the next filled states."]}, "run_times": {"this_property": ["Our DFT code, r²SCAN+rVV10 single point with density of states, 2 runs (60 atoms, 3×3×3 k-mesh, 180-point k-mesh for the density of states): 6.1 to 7.4 min each on 16 vCPUs (Intel Xeon).", "Of these, the runs added for the analysis of the shells (methods run: r²SCAN+rVV10) used 98 vCPU-minutes.", "Of these, the runs added for the analysis of the band edges (methods run: r²SCAN+rVV10) used 2.0 vCPU-hours.", "A calculation may also rest on runs that weren't added for it."]}}